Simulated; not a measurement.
{"series": "Fe clusters on a free monolayer of MoS₂, with one top S in 16 missing", "what_changes": "the number of atoms", "about": "These values are gathered from the members' own records, and the series may have further members that aren't given here. A pair of members is compared in the methods that have both. The methods disagree on it if two put it in opposite orders, each by more than any stated margin, and it's otherwise too close to tell if one is within that margin. Signs are counted likewise. A percentage is null where the mean size is within the margin. Agreement between methods doesn't show that they're right.", "quantities": [{"quantity": "binding of the last atom, against a lone adatom, in eV", "methods_and_checks": ["Slab DFT in our DFT code, on the lowest flat and heaped clusters that a search with learned potentials and DFT found. Each semilocal method relaxed those, and any hybrid's or VASP's values are single points. A positive binding is a gain. One that breaks or much stretches a bond of the slab counts as reacted, and is used only where no other was found, or where most clusters react. A cluster is heaped if an atom sits on top of others, or stands over 1.2 Å above one and clearly further from the slab, so an upright one counts. Any other is called flat, and can be tilted, puckered or even three-dimensional. Either may be a saddle. This method missed our own marks against measurements. In r²SCAN+rVV10, dimers' binding on metals had a median error of 47% (0.09 eV; always guessing the measured median gives 34%), too strong in 6 of 14, with the right sign in 10 of 11 changes over 0.1 eV. Lone atoms' binding, nearly all on metals, had a median error of 26% (0.53 eV; always guessing the measured median gives 15%), too strong in 21 of 26, with the right sign in 48 of 62 changes over 0.1 eV. Whether the flat cluster of six is the lower gave the observed wetting in 50 of 59 pairs, and wrongly said 'wets' in 9 and 'does not wet' in 0, while guessing that metals alone are wetted gets 50. No nitride, silica or passivated face was among these. The search can miss a form's lowest cluster, and the slab, its mesh or a sheet's cell can be too small. A search of twice the effort from another seed, on 25 random pairs whose surface mostly stays intact, ended over 0.1 eV lower for 8 of 129 structures and as much higher for 1 (by at most 1.2 eV, or 11% of that one's binding against free atoms). It found 6 forms that the first hadn't, and missed 3. With a denser mesh (and a metal one layer thicker) or a wider sheet, the binding per atom of 12 clusters of four against free atoms moved by at most 0.09 eV (2%). Heaped less flat moved by at most 0.11 eV (10% of its mean size), but for one case whose new search missed the lowest heap, by 2.0 eV."], "members": [{"member": "2 atoms", "note": "The lone adatom sits in the cell's one vacancy, so a binding against lone adatoms or smaller clusters sets one cluster on one vacancy against parts that each have their own. It's far weaker than the binding of an atom that arrives over the perfect sheet, and a negative value doesn't mean that the atoms repel. Its own record lists doubts.", "r²SCAN+rVV10": -1.09, "PBEsol": -0.37, "rev-vdW-DF2": -0.61, "HSE06+D3(BJ)": -1.89}, {"member": "3 atoms", "note": "The lone adatom sits in the cell's one vacancy, so a binding against lone adatoms or smaller clusters sets one cluster on one vacancy against parts that each have their own. It's far weaker than the binding of an atom that arrives over the perfect sheet, and a negative value doesn't mean that the atoms repel. A reacted structure lies 1.0 eV lower in r²SCAN+rVV10. Its own record lists doubts.", "r²SCAN+rVV10": -0.17, "PBEsol": 0.41, "rev-vdW-DF2": -0.04}, {"member": "4 atoms", "note": "The lone adatom sits in the cell's one vacancy, so a binding against lone adatoms or smaller clusters sets one cluster on one vacancy against parts that each have their own. It's far weaker than the binding of an atom that arrives over the perfect sheet, and a negative value doesn't mean that the atoms repel. Its flat form's atoms differ in height by 1.2 Å, so that form isn't a level layer. A reacted structure lies 1.2 eV lower in r²SCAN+rVV10. Its own record lists doubts.", "r²SCAN+rVV10": -0.21, "PBEsol": -0.26, "rev-vdW-DF2": -0.01}, {"member": "5 atoms", "note": "The lone adatom sits in the cell's one vacancy, so a binding against lone adatoms or smaller clusters sets one cluster on one vacancy against parts that each have their own. It's far weaker than the binding of an atom that arrives over the perfect sheet, and a negative value doesn't mean that the atoms repel. Its flat form's atoms differ in height by 1.3 Å, so that form isn't a level layer. Its own record lists doubts.", "r²SCAN+rVV10": -0.15, "PBEsol": 0.11, "rev-vdW-DF2": -0.14}, {"member": "6 atoms", "note": "The lone adatom sits in the cell's one vacancy, so a binding against lone adatoms or smaller clusters sets one cluster on one vacancy against parts that each have their own. It's far weaker than the binding of an atom that arrives over the perfect sheet, and a negative value doesn't mean that the atoms repel. Its flat form's atoms differ in height by 1.8 Å, so that form isn't a level layer. Its own record lists doubts.", "r²SCAN+rVV10": -0.62, "PBEsol": -0.05, "rev-vdW-DF2": -0.25}], "agreement": {"margin": 0.05, "all methods": {"on_each_member's_sign": {"agree": 1, "disagree": 2, "too_close_to_tell": 2}, "on_each_pair's_order": {"agree": 6, "disagree": 2, "too_close_to_tell": 2}}, "PBEsol against r²SCAN+rVV10": {"on_each_member's_sign": {"agree": 2, "disagree": 2, "too_close_to_tell": 1}, "on_each_pair's_order": {"agree": 7, "disagree": 1, "too_close_to_tell": 2}, "mean_difference": 0.416, "mean_absolute_difference_as_percent_of_the_mean_size": 97.3, "mean_absolute_difference_in_changes_between_members_as_percent_of_their_mean_size": 79.8}, "rev-vdW-DF2 against r²SCAN+rVV10": {"on_each_member's_sign": {"agree": 3, "disagree": 0, "too_close_to_tell": 2}, "on_each_pair's_order": {"agree": 7, "disagree": 1, "too_close_to_tell": 2}, "mean_difference": 0.238, "mean_absolute_difference_as_percent_of_the_mean_size": 53.1, "mean_absolute_difference_in_changes_between_members_as_percent_of_their_mean_size": 50.6}}}, {"quantity": "energy per atom over the bulk metal, in eV", "methods_and_checks": ["Slab DFT in our DFT code, on the lowest flat and heaped clusters that a search with learned potentials and DFT found. Each semilocal method relaxed those, and any hybrid's or VASP's values are single points. A positive binding is a gain. One that breaks or much stretches a bond of the slab counts as reacted, and is used only where no other was found, or where most clusters react. A cluster is heaped if an atom sits on top of others, or stands over 1.2 Å above one and clearly further from the slab, so an upright one counts. Any other is called flat, and can be tilted, puckered or even three-dimensional. Either may be a saddle. This method missed our own marks against measurements. In r²SCAN+rVV10, dimers' binding on metals had a median error of 47% (0.09 eV; always guessing the measured median gives 34%), too strong in 6 of 14, with the right sign in 10 of 11 changes over 0.1 eV. Lone atoms' binding, nearly all on metals, had a median error of 26% (0.53 eV; always guessing the measured median gives 15%), too strong in 21 of 26, with the right sign in 48 of 62 changes over 0.1 eV. Whether the flat cluster of six is the lower gave the observed wetting in 50 of 59 pairs, and wrongly said 'wets' in 9 and 'does not wet' in 0, while guessing that metals alone are wetted gets 50. No nitride, silica or passivated face was among these. The search can miss a form's lowest cluster, and the slab, its mesh or a sheet's cell can be too small. A search of twice the effort from another seed, on 25 random pairs whose surface mostly stays intact, ended over 0.1 eV lower for 8 of 129 structures and as much higher for 1 (by at most 1.2 eV, or 11% of that one's binding against free atoms). It found 6 forms that the first hadn't, and missed 3. With a denser mesh (and a metal one layer thicker) or a wider sheet, the binding per atom of 12 clusters of four against free atoms moved by at most 0.09 eV (2%). Heaped less flat moved by at most 0.11 eV (10% of its mean size), but for one case whose new search missed the lowest heap, by 2.0 eV."], "members": [{"member": "2 atoms", "note": "Its own record lists doubts.", "r²SCAN+rVV10": 1.66, "PBEsol": 1.62, "rev-vdW-DF2": 1.58}, {"member": "3 atoms", "note": "A reacted structure lies 1.0 eV lower in r²SCAN+rVV10. Its own record lists doubts.", "r²SCAN+rVV10": 1.54, "PBEsol": 1.42, "rev-vdW-DF2": 1.5}, {"member": "4 atoms", "note": "Its flat form's atoms differ in height by 1.2 Å, so that form isn't a level layer. A reacted structure lies 1.2 eV lower in r²SCAN+rVV10. Its own record lists doubts.", "r²SCAN+rVV10": 1.49, "PBEsol": 1.49, "rev-vdW-DF2": 1.44}, {"member": "5 atoms", "note": "Its flat form's atoms differ in height by 1.3 Å, so that form isn't a level layer. Its own record lists doubts.", "r²SCAN+rVV10": 1.44, "PBEsol": 1.46, "rev-vdW-DF2": 1.44}, {"member": "6 atoms", "note": "Its flat form's atoms differ in height by 1.8 Å, so that form isn't a level layer. Its own record lists doubts.", "r²SCAN+rVV10": 1.49, "PBEsol": 1.46, "rev-vdW-DF2": 1.45}], "agreement": {"margin": 0.04, "all methods": {"on_each_member's_sign": {"agree": 5, "disagree": 0}, "on_each_pair's_order": {"agree": 4, "disagree": 1, "too_close_to_tell": 5}}, "PBEsol against r²SCAN+rVV10": {"on_each_member's_sign": {"agree": 5, "disagree": 0}, "on_each_pair's_order": {"agree": 4, "disagree": 1, "too_close_to_tell": 5}, "mean_difference": -0.034, "mean_absolute_difference_as_percent_of_the_mean_size": 2.8, "mean_absolute_difference_in_changes_between_members_as_percent_of_their_mean_size": 65.3}, "rev-vdW-DF2 against r²SCAN+rVV10": {"on_each_member's_sign": {"agree": 5, "disagree": 0}, "on_each_pair's_order": {"agree": 7, "disagree": 0, "too_close_to_tell": 3}, "mean_difference": -0.042, "mean_absolute_difference_as_percent_of_the_mean_size": 2.8, "mean_absolute_difference_in_changes_between_members_as_percent_of_their_mean_size": 34.7}}}, {"quantity": "heaped less flat, for the whole cluster (positive if flat is lower), in eV", "methods_and_checks": ["Slab DFT in our DFT code, on the lowest flat and heaped clusters that a search with learned potentials and DFT found. Each semilocal method relaxed those, and any hybrid's or VASP's values are single points. A positive binding is a gain. One that breaks or much stretches a bond of the slab counts as reacted, and is used only where no other was found, or where most clusters react. A cluster is heaped if an atom sits on top of others, or stands over 1.2 Å above one and clearly further from the slab, so an upright one counts. Any other is called flat, and can be tilted, puckered or even three-dimensional. Either may be a saddle. This method missed our own marks against measurements. In r²SCAN+rVV10, dimers' binding on metals had a median error of 47% (0.09 eV; always guessing the measured median gives 34%), too strong in 6 of 14, with the right sign in 10 of 11 changes over 0.1 eV. Lone atoms' binding, nearly all on metals, had a median error of 26% (0.53 eV; always guessing the measured median gives 15%), too strong in 21 of 26, with the right sign in 48 of 62 changes over 0.1 eV. Whether the flat cluster of six is the lower gave the observed wetting in 50 of 59 pairs, and wrongly said 'wets' in 9 and 'does not wet' in 0, while guessing that metals alone are wetted gets 50. No nitride, silica or passivated face was among these. The search can miss a form's lowest cluster, and the slab, its mesh or a sheet's cell can be too small. A search of twice the effort from another seed, on 25 random pairs whose surface mostly stays intact, ended over 0.1 eV lower for 8 of 129 structures and as much higher for 1 (by at most 1.2 eV, or 11% of that one's binding against free atoms). It found 6 forms that the first hadn't, and missed 3. With a denser mesh (and a metal one layer thicker) or a wider sheet, the binding per atom of 12 clusters of four against free atoms moved by at most 0.09 eV (2%). Heaped less flat moved by at most 0.11 eV (10% of its mean size), but for one case whose new search missed the lowest heap, by 2.0 eV."], "members": [{"member": "3 atoms", "note": "A reacted structure lies 1.0 eV lower in r²SCAN+rVV10. Its own record lists doubts.", "r²SCAN+rVV10": 0.67, "rev-vdW-DF2": 0.64}, {"member": "4 atoms", "note": "Its flat form's atoms differ in height by 1.2 Å, so that form isn't a level layer. A reacted structure lies 1.2 eV lower in r²SCAN+rVV10. Its own record lists doubts.", "r²SCAN+rVV10": -0.33, "PBEsol": -0.46, "rev-vdW-DF2": -0.53, "HSE06+D3(BJ)": -0.22, "r²SCAN+rVV10 in VASP": -0.34}, {"member": "5 atoms", "note": "Its flat form's atoms differ in height by 1.3 Å, so that form isn't a level layer. Its own record lists doubts.", "r²SCAN+rVV10": -1.37, "PBEsol": -1.13, "rev-vdW-DF2": -1.18}, {"member": "6 atoms", "note": "Its flat form's atoms differ in height by 1.8 Å, so that form isn't a level layer. Its own record lists doubts.", "r²SCAN+rVV10": -1.54, "PBEsol": -1.7, "rev-vdW-DF2": -1.5, "HSE06+D3(BJ)": -0.9}], "agreement": {"margin": 0.05, "all methods": {"on_each_member's_sign": {"agree": 4, "disagree": 0}, "on_each_pair's_order": {"agree": 6, "disagree": 0}}, "rev-vdW-DF2 against r²SCAN+rVV10": {"on_each_member's_sign": {"agree": 4, "disagree": 0}, "on_each_pair's_order": {"agree": 6, "disagree": 0}, "mean_difference": 0.0, "mean_absolute_difference_as_percent_of_the_mean_size": 11.8, "mean_absolute_difference_in_changes_between_members_as_percent_of_their_mean_size": 16.2}, "PBEsol against r²SCAN+rVV10": {"on_each_member's_sign": {"agree": 3, "disagree": 0}, "on_each_pair's_order": {"agree": 3, "disagree": 0}, "mean_difference": -0.0167, "mean_absolute_difference_as_percent_of_the_mean_size": 16.4, "mean_absolute_difference_in_changes_between_members_as_percent_of_their_mean_size": 33.1}, "HSE06+D3(BJ) against r²SCAN+rVV10": {"on_each_member's_sign": {"agree": 2, "disagree": 0}, "on_each_pair's_order": {"agree": 1, "disagree": 0}, "mean_difference": 0.375, "mean_absolute_difference_as_percent_of_the_mean_size": 40.1, "mean_absolute_difference_in_changes_between_members_as_percent_of_their_mean_size": 43.8}}}]}